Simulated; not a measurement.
{"formula": "PaPu2F12", "space_group": "C2/m", "property": "orbital make-up of the electronic states", "method": {"name": "r²SCAN+U (U = 1 eV on Pu), with Löwdin's projections of the states", "program": "dft", "known_error": "We haven't tested it with a U on an f shell, and without a U another choice of orbitals often changes a share by 10 to 60% of itself, and typically moves a centre by 0.1 eV, or by 0.3 for an early metal's d and 0.7 for a metal's p."}, "notes": ["The DFT code projects the states on free atoms' orbitals, made orthogonal by Löwdin's method, and our own script averages over energy, so counts and shares are approximate.", "A shell's centre is the mean energy of the middle 80% of its filled states, over all its element's atoms, and its marks are the means around their 10% and 90% points. Its count includes its share of the bonds, so a formally empty shell has one too.", "What a shell has below the lowest energy that is counted, as in the 2s bands of N, O and F, is left out, so its count can be short.", "Energies are from the Fermi level, and states are counted down to −12 eV. A shell may have gaps between its marks, so its centre is a mean and needn't be a level. Weight in a distant band can pull a mark far out, and the centre too.", "The U lowers the filled states of the shell that it acts on and raises the empty ones, so these figures depend on its size.", "In reality the 5f states of Pa and Pu are much changed by spin–orbit coupling and by correlation, which are left out, so their figures are only a rough guide.", "Densities of states are of both spins, and are converged to about 5%, except beside narrow peaks and in dips. Those at the Fermi level are averaged over about 0.1 eV, so beside a steep edge they take in its tail.", "The rest of the states lies in shells that aren't named, such as most elements' outer s, or in no orbital, as between the atoms. Most metals' empty p shells aren't projected on, so their neighbours' counts and shares take in part of that weight.", "The d shells of Pa and Pu are wide enough to take in part of the neighbours' states, so their weight in the filled states and at the Fermi level can be too high.", "The remaining notes are on the crystal's structure and ground state.", "Few compounds of Pa have been made, so a missing competing phase is likelier than usual.", "r²SCAN+U can choose the wrong magnetic order, or give one to a crystal that really has none."], "caution": "The crystal's structure or ground state is in some doubt; see the notes after the results.", "structure": {"cell": {"a": 13.332, "b": 10.715, "c": 8.353, "beta": 129.14}, "sites": [["Pa", "4g", 0, 0.2187, 0], ["Pu", "4i", 0.1927, 0, 0.8188], ["Pu", "4i", 0.3524, 0, 0.4854], ["F", "2a", 0, 0, 0], ["F", "2c", 0, 0, 0.5], ["F", "4h", 0, 0.3804, 0.5], ["F", "4i", 0.228, 0, 0.5891], ["F", "4i", 0.2921, 0, 0.1576], ["F", "8j", 0.0585, 0.3585, 0.2407], ["F", "8j", 0.0694, 0.1427, 0.8376], ["F", "8j", 0.1738, 0.3385, 0.0845], ["F", "8j", 0.1852, 0.1483, 0.2815]], "relaxed_in": "r²SCAN+U (U = 1 eV on Pu)", "starting_structure": "a guess, made by putting other elements into another crystal's structure, and relaxing or resizing it with learned potentials"}, "values": {"filled_shells": {"Pa 6d": {"electrons_per_atom": 1.3, "centre_eV": -6.76, "lower_mark_eV": -7.2, "upper_mark_eV": -5.6}, "Pa 5f": {"electrons_per_atom": 1.2, "centre_eV": -5.73, "lower_mark_eV": -6.6, "upper_mark_eV": -4.1}, "Pu 6d": {"electrons_per_atom": 1.0, "centre_eV": -5.95, "lower_mark_eV": -7.0, "upper_mark_eV": -4.6}, "Pu 5f": {"electrons_per_atom": 4.8, "centre_eV": -2.21, "lower_mark_eV": -5.0, "upper_mark_eV": -0.8}, "F 2p": {"electrons_per_atom": 5.4, "centre_eV": -5.17, "lower_mark_eV": -6.8, "upper_mark_eV": -4.0}}, "states_at_the_fermi_level_per_eV_per_atom": 0.61, "mean_states_per_eV_per_atom_in_ranges_from_the_fermi_level": {"−1.5 to 0 eV": 0.065, "−0.3 to 0 eV": 0.22, "0 to 0.3 eV": 0.22, "0 to 1.5 eV": 0.84}, "shares_at_the_fermi_level_percent": {"Pu 5f": 93, "F 2p": 3, "Pa 5f": 2, "the rest": 2}, "states_at_the_fermi_level_per_eV_per_atom_of_its_element": {"Pa 6d": 0.008, "Pa 5f": 0.23, "Pu 6d": 0.008, "Pu 5f": 4.24, "F 2p": 0.023}}, "ground_state": {"method": "r²SCAN+U", "program": "dft", "energy_above_hull_meV_per_atom": 21, "magnetic_order": "ferromagnetic", "kind_of_order_is_decided_in_this_method": false}, "notes_on_the_results": {"notes": ["Within 1.5 eV of the Fermi level the density of states, per eV and atom and averaged over about 0.1 eV, is highest (2.81) at +0.95 eV. It stays above half of that from +0.68 to +1.13 eV. Unaveraged, it is under 0.002, as in a gap or a very light band, from about −1.42 to −0.07 eV.", "The remaining notes are on the crystal's structure and ground state.", "The ground state's moments on plutonium are the spins alone, without the orbital moments that spin–orbit coupling brings. The real moments on plutonium, and their order, may be quite different, or they may vanish.", "The magnetic order is undecided, since the lowest states are too close to rank with confidence.", "The electrons with a U may settle in several states, and this is the lowest that a search found in this cell.", "The ground state's Fermi level lies less than 0.1 eV above a gap of about 1.4 eV, with 2 electrons between them for every 30 atoms, and about 0.1 eV below a gap of about 0.4 eV, with 2 holes between them for every 30 atoms. r²SCAN puts the filled 5f levels of protactinium too high and the empty ones too low, which can close a gap, and then makes its magnetic order unreliable. Such salts are usually insulators, so the real crystal may well have a gap."]}, "run_times": {"this_property": ["r²SCAN+U single point with density of states (30 atoms, 150 k-points, 810-point k-mesh for the density of states, spin-polarised): 12 min on 16 vCPUs (Intel Xeon)."]}}